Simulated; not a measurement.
{"reaction": "TaH3F2 + H2 → TaH4F + HF", "what": "Hydrogenolysis in the gas: one H of H2 takes the place of F on Ta, and that leaves with the other.", "about": "One reaction of two uncharged molecules in the gas. The first is a precursor for atomic layer or chemical vapour deposition, a fragment of one or the product of its earlier exchanges, and the other a co-reactant, etchant, by-product or radical that it may meet. Such reactions run where doses overlap, and are only analogues of those on a surface. The reaction was listed by rule, so the same pair may react faster in another way, and its molecules may never have been made. Each is taken as a monomer, though some, such as BH3 and many of Al's, dimerise. Formulas show which atoms are joined, and no multiple bonds.", "method": {"program": "PySCF 2.15.1, in Gaussian basis sets with density fitting. Elements beyond Kr have scalar-relativistic core potentials, and lighter ones no relativity.", "search": "The learned potential OrbMol-v2 searched each molecule's shapes, conformers and spins. It sought the path from random guesses with the bonds half made, and by drawing the free molecules together, and followed each saddle down on both sides. Isomers of one complex are taken to interconvert freely.", "structures": "The lowest few forms of each molecule and the lowest path's saddles were relaxed in ωB97X-D3(BJ), in def2-TZVP with def2-SVP on C and H. So were that path's intermediates, and the reactants' complex and the deepest one where the potential binds them by over 34 kJ/mol, in one whole spin. That functional also gave the harmonic vibrations (by finite differences), the dipoles, the Mayer bond orders and the Hirshfeld charges, whose free atoms are spherical, spin-restricted Hartree–Fock ones.", "energies": "Single points on those structures in def2-TZVPD, with no counterpoise correction. ωB97M-V is the main method, and each molecule has the spin that is lowest in it. Open shells are unrestricted, and so is a singlet saddle, pair's complex or molecule with a partly filled d shell, where ωB97X-D3(BJ) finds that lower. Those states were tested for stability only in that functional, from which the others start. The d⁰ molecules of Cr, Ru and Os were tested too, unless a doubt says otherwise, but are taken as open shells only where all four functionals prefer that by 8 kJ/mol or more, since exact exchange favours it. Other singlet molecules are restricted and untested. r²SCAN has no exact exchange, and usually puts barriers too low. Spin–orbit coupling is left out, but for the levels of free O, OH and halogen atoms, which are from separate first-order PBE0 runs in our DFT code.", "CCSD(T)": "On restricted Hartree–Fock orbitals with a frozen core, in def2-TZVPP, plus MP2's change on going to def2-QZVPP. It isn't extrapolated to a complete basis. Transition metals' outer s and p shells, and the d shells of Ga to Br and In to I, are correlated in these valence bases with no counterpoise correction, which overbinds their saddles and complexes (by up to 26 kJ/mol, or 39%, in a few tests in MP2).", "thermal_terms": "Ideal gases at 1 bar, of rigid rotors with unscaled harmonic vibrations, each in one conformer. The entropy of modes under about 100 cm⁻¹ is damped by Grimme's formula. All the methods share these terms.", "rates": "Transition-state theory from the free reactants over each saddle, with Eckart's tunnelling. That is in series with their meeting, as hard spheres 5 Å across, and with the products' parting, by detailed balance with such a meeting (or for a single product, with its falling apart at kT/h). They're forward rates, in the limit of high pressure, with any complex in a steady state. An error of 10 kJ/mol changes one eightfold at 300 °C. The shared entropies' error can be tenfold too, and isn't in the spread."}, "known_errors": ["Against measurements on small molecules, ωB97M-V missed three of our five marks. Its reaction enthalpies are off by 7 kJ/mol on average (8%) in 27 cases with no transition metal, which passed, and by 20 (24%) in 14 with one, which missed. Its 16 rates of abstraction are off threefold on average, which passed. Its 12 other rates are off twentyfold, and their changes between like cases by 106%, which missed. The worst are its only two of transition metals: Ti(NMe2)4 with NH3 is ten million times too slow, for no known reason, and Fe(CO)4 with H2, which changes spin, 20,000 times too fast. Its 20 activation energies are off by 7 kJ/mol (42%), which missed. In that order CCSD(T), which lacks that Ti case, is off by 6%, 16%, elevenfold, eightfold and 21%. Four more cases have no calculated rate. Nearly all the rates are of silanes and germanes, and none is of Mo, W, Ru, Rh or Ir, nor of an exchange between centres, a silylation, an addition to an oxo or a transfer of O.", "In 47 random cases with a rate, most of them small, a separate search from other random starts gave one over ten times higher in 1 (2%), by 300,000 times, and over ten times lower in 2.", "DFT refines only the potential's lowest saddle for a stage, unless that fails. "], "molecules": {"TaH3F2": {"spin": "singlet", "reacting_bonds": ["Ta–F 1.86 Å, order 1.06"], "charges_e": ["Ta +0.73"], "dipole_D": 1.31, "symmetry_number": 2}, "H2": {"spin": "singlet", "reacting_bonds": ["H–H 0.76 Å, order 1.00"], "dipole_D": 0.0, "symmetry_number": 2}, "TaH4F": {"spin": "singlet", "reacting_bonds": ["Ta–H 1.76 Å, order 0.97"], "charges_e": ["Ta +0.68"], "dipole_D": 1.21, "symmetry_number": 1}, "HF": {"spin": "singlet", "reacting_bonds": ["H–F 0.93 Å, order 0.97"], "dipole_D": 1.9, "symmetry_number": 1}}, "reaction_enthalpy_at_298_K_kJ_mol": {"ωB97M-V": 219.2, "PW6B95-D3(BJ)": 223.0, "PBE0-D3(BJ)": 217.2, "r²SCAN-D4": 236.5, "CCSD(T)": 223.7, "range": "19.3 kJ/mol, 9% of their mean size", "signs": "agree"}, "of_which_zero_point_kJ_mol": 4.3, "reaction_entropy_at_298_K_J_mol_K": 37.2, "ωB97M-V_reaction_free_energy_at_1_bar_kJ_mol": {"100 °C": 205.4, "200 °C": 201.8, "300 °C": 198.3, "400 °C": 194.9}, "paths": [{"whole_spin": "singlet", "tries": 64, "path": "The lowest found. A lower one may exist.", "stages": [{"no_barrier": "On the potential the free products can fall together into the reactants' complex with no barrier. ωB97X-D3(BJ) single points at 20 places on that approach, from +1 to -236 kJ/mol over those molecules in their lowest spins, show none over 4 kJ/mol, though one between two of them wouldn't show, and that functional and basis tend to bind more than ωB97M-V does."}], "lowest_complexes_found": [{"what": "the reactants' complex", "enthalpy_over_the_free_reactants_at_298_K_kJ_mol": {"ωB97M-V": -3.5, "PW6B95-D3(BJ)": -3.8, "PBE0-D3(BJ)": -4.9, "r²SCAN-D4": -5.2, "range": "1.7 kJ/mol, of values near zero", "signs": "agree"}, "entropy_at_298_K_J_mol_K": -99.6, "parting": ["Ta–F 1.86 Å, order 1.06", "H–H 0.77 Å, order 0.88"], "forming": ["Ta–H 2.43 Å, order 0.10", "H–F 2.65 Å, order 0.00"], "charge_on_the_first_reactants_atoms_e": -0.1}]}], "rates": {"no_saddle": "The methods enter only by the reaction's free energy, so their agreement says nothing of the rate's error.", "°C": [100, 200, 300, 400], "log10_rate_constant_cm3_per_molecule_and_s": {"ωB97M-V": [-38.0, -31.5, -27.3, -24.3], "PW6B95-D3(BJ)": [-38.6, -31.9, -27.6, -24.6], "PBE0-D3(BJ)": [-37.8, -31.3, -27.1, -24.1], "r²SCAN-D4": [-40.4, -33.4, -28.8, -25.6], "CCSD(T)": [-38.7, -32.0, -27.7, -24.6], "range": [2.6, 2.1, 1.7, 1.5]}, "ωB97M-V_log10_chance_per_collision": [-29.2, -22.8, -18.6, -15.6], "ωB97M-V_limited_at_300_°C_by": "the products' parting, so this is only a ceiling, and the need to line up can make the real rate far lower"}, "run_times": ["search over shapes, conformers and spins, with the learned potential OrbMol-v2, 4 runs (2 to 6 atoms): 12 to 28 s each on 4 vCPUs (AMD EPYC, Intel Xeon).", "ωB97X-D3(BJ) relaxations and vibrations, and single points in four functionals, in PySCF, 4 runs (2 to 6 atoms): 8 to 95 s each on 4 vCPUs (AMD EPYC, Intel Xeon).", "search for forms with the ligands in other places, with the learned potential OrbMol-v2, 2 runs (6 atoms): 28 to 30 s each on 4 vCPUs (AMD EPYC).", "ωB97X-D3(BJ) relaxations and vibrations, and single points in four functionals, in PySCF, 2 runs (6 atoms): 62 to 88 s each on 8 vCPUs (Intel Xeon).", "search for a reaction's path, with the learned potential OrbMol-v2 (8 atoms): 179 s on 16 vCPUs (AMD EPYC).", "ωB97X-D3(BJ) single points along a path, in PySCF (8 atoms): 91 s on 4 vCPUs (AMD EPYC).", "ωB97X-D3(BJ) relaxation of a complex, its vibrations, and single points in four functionals, in PySCF (8 atoms): 282 s on 4 vCPUs (AMD EPYC).", "CCSD(T) in a triple-zeta basis, and MP2 in that and a quadruple-zeta one, in PySCF, 4 runs (2 to 6 atoms): 4 to 155 s each on 4 vCPUs (AMD EPYC)."]}